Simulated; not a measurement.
{"film": "amorphous In–Ta oxide (In:Ta = 5:1)", "defect": "an oxygen vacancy", "series": "Oxygen vacancies in amorphous In–Ta oxide (In:Ta = 5:1), from site to site", "method": "Plane-wave PAW DFT in our DFT code, at the one k-point (¼, ¼, ¼) and at the film's own fixed lattice. r²SCAN found the structures, with the middle of a smooth cutoff at 330 eV in the searches and then at 540 eV. HSE06, DD-PBE0 and HISS are single points at those structures, at 510 eV. DD-PBE0 has 1/ε∞ = 0.243 of exact exchange, by the film's calculated ε∞, and HISS is a double range-separated hybrid. An even number of electrons was relaxed without spin, and then tested for a lower magnetic state in r²SCAN, but in the hybrids' single points only at saddles with a narrow gap, and where Ta has about a fifth or more of r²SCAN's highest filled level. \"HSE06, relaxed\" is no single point, but has each structure converged again in HSE06. At each charge DFT relaxed starting structures about the site, and for a full shell that stayed there a learned potential proposed more. The lowest form at the site was taken, which needn't be the lowest in the cell. Where hops were searched, it then settled, step by step, into any lower minimum that it reaches with its electrons kept, either over less than 0.2 eV or, if that minimum is no hop away, by a way no higher than its lowest hop. Values are for the settled form unless they say otherwise. No search was made for single electrons on one or two Ta ions, which r²SCAN may not hold. A vacancy lies at that O site of the perfect film which is left over when all O are matched to those by the least movement, so it can move while trapped electrons stay on some of the same metals. An ionised one often settles at another site, and its main level then includes that move. Annealing, which wasn't done, would let an ionised one find lower sites and the glass close up further about it, and so raise its levels. Where no other start held two electrons, some moved metals or an O by 1 to 3 Å to make room for them, and how fast such a form arises is unknown. A hop moves an O or H by over 1.5 Å to another site, or changes what an H is bonded to. It keeps any trapped electrons at every minimum and saddle on its way, and in r²SCAN has a barrier back of at least 0.15 eV. Its barrier is r²SCAN's highest saddle over the start, with no zero-point energy or correction for images. Where it has several, those within 0.1 eV of that one were tested too, and some lower ones, as where its prefactor is large. Its rate adds the waiting time over any of them that lengthens the wait by a quarter or more in some method. An untested one may still be the slowest. A rate is along that one way, and counts no time in any minimum but the start. A hop's end may fall further. A single hop may be undone, so these aren't the activation energies of diffusion. Climbing-image nudged elastic bands (NEBs) ran towards the likeliest neighbouring minima. A saddle was sought at each hump, and any that converged was relaxed down both sides, until saddles, or NEBs with no hump, joined the two ends, or a few rounds had run. The lowest hops found are given, with each sort of end in turn. Rates are from harmonic transition-state theory with quantum modes and no thermal expansion, times Skodje and Truhlar's tunnelling factor for a parabolic barrier. A prefactor is one saddle's rate divided by exp(−barrier/kT), so it includes the zero-point energy, which the barrier leaves out. Every method's rate has r²SCAN's prefactor, in which any other mode within 15 cm⁻¹ of zero counts as 15. The modes are the whole cell's, at the lower cutoff. Structures and charges are r²SCAN's. A metal counts as bonded to O and to H within 2.65 and 2.45 Å for In and 2.6 and 2.3 Å for Ta. A bond to O is broken or made if it passes that by 0.15 Å on both sides. Coordinates are in Å from the O, the vacant site, the H or the middle of two H.", "film's_making": "The film is modelled by 6 cubic and periodic cells of 160 atoms, with no surface and no hydrogen of their own. They're fully oxidised (In at +3, Ta at +5), so no cation dopes them, and they have no carriers. A learned potential cooled each from a melt, at 30 K/ps from 1,900 to 700 K, at no pressure. Its cations began mixed at random, and cells so small can't show whether they would separate. r²SCAN relaxed the cells to zero pressure, though a cube keeps a shear stress, mostly of 1 to 2 GPa, and aged them: it put a vacancy (neutral, and +2) or a proton at each O, or a hydride beside each metal atom, relaxed, undid that and relaxed again, and kept forms that were over 0.04 eV lower with no O–O or metal–metal bond. A wider search can still find lower ones. A sputtered or ALD film isn't made so, and its structure may differ.", "known_errors": "A random sample of defects was repeated, across some tens of amorphous oxides of In or Sn with various other cations. At the same structures, 55 r²SCAN barriers differed in VASP by 0.04 eV (root mean square; 5% of their mean). Against the RPA at the same structures, 227 barriers differed by 14% of their mean in r²SCAN, 8% in HSE06, 7% in DD-PBE0 and 18% in HISS (root mean squares). On average r²SCAN's were 7% lower, and HISS's 7% higher. The following tests are of the same methods in amorphous In–Ga–Zn oxides, and not in this film. At 34 sites r²SCAN's search was repeated with twice the effort and another seed. Of their 50 lowest barriers, 37 stayed within 0.05 eV. The rest moved by a median of 24%, and three several-fold, mostly as the defect began in another form. At the full cutoff and with opposite finite differences, 12 hops' r²SCAN prefactors moved by 0.08 of a decade (root mean square; 20%), but the harmonic approximation itself wasn't tested. Converged again in cells eight times as large, in r²SCAN at the lower cutoff, 61 barriers moved by 0.10 eV (root mean square; 12% of their mean), and most where the defect rearranges the film widely. Nine more had saddles whose filled level lay over r²SCAN's conduction edge or within 0.3 eV of it, and at least four of those ionised. Even with their electrons kept at the defect, the nine fell by 25% on average (17% in HSE06 at those structures), and two by over 75%. ", "lab_check": "Nothing that this method gives for defects in this film has been checked against measurements. Against six measured amorphous oxides with Sn or Mg, HSE06's gaps were on average 31% too narrow, and HISS's and DD-PBE0's 12 and 15% off (root mean squares). What follows is of the same method in oxides of In, Ga and Zn alone. We found no measured barrier or rate that is known to be this defect's, so these values are unchecked. Models of films' anneals and transistors' drift that were built on like calculations have missed their tests against measurements.", "cell": {"atoms": "In50 Ta10 O100", "side_Å": 12.8, "film's_density_g/cm³": 7.25}, "site": "cell 2, site 88 (In3), an O that was chosen at random, apart from its cell's others, but its defect then led to a lower form of the cell, in which it needn't be a typical one", "charges": [{"charge": "+2", "start": {"vacant_O_site_in_the_perfect_film": {"its_metals_(and_how_many_O_each_has)": "In at 2.02 Å (5 O), In at 2.21 Å (6 O), In at 2.21 Å (5 O)", "Bader_charge_e": -1.25, "electron's_potential_energy_over_the_mean_at_O_eV": 0.79}}, "search": "12 relaxations at neighbouring places, 11 NEBs and 11 saddles", "hops": [{"hop": "the vacancy moves", "saddles_on_the_way": 1, "film's_change": {"furthest_move": "O by 2.22 Å", "move_over_0.5_Å": "5 O and 2 In", "bonds_broken": "5 In–O", "bonds_made": "8 In–O"}, "saddle": {"its_unstable_mode_moves_most": "O", "moving_O's_metals": "In at 2.07 Å (5 O), In at 2.13 Å (6 O), In at 2.33 Å (6 O)", "atoms_within_3.5_Å_of_the_moving_O_xyz": "O 0.00 0.00 0.00; In -0.32 1.89 0.77; In -0.99 -1.81 0.52; In -0.21 0.10 -2.32; O -0.47 -1.97 -1.71; O -0.18 2.11 -1.68; In 2.74 0.66 0.56; O 0.50 -1.35 2.51; O -0.11 1.31 2.76; O 1.73 2.51 0.38; O 1.88 0.23 -2.73; O 0.82 -3.25 0.69", "imaginary_wavenumber_cm⁻¹": 75}, "end": {"metals_about_the_emptied_site": "In3"}, "end_over_the_start_eV": {"r²SCAN": 0.52, "HSE06": 0.69, "DD-PBE0": 0.68, "HISS": 0.94, "HSE06, relaxed": 0.65}, "barrier_eV": {"r²SCAN": 0.71, "HSE06": 0.91, "DD-PBE0": 0.9, "HISS": 1.19, "HSE06, relaxed": 0.87}, "barrier's_range_across_methods": {"eV": 0.47, "percent_of_their_mean": 52}, "zero-point_change_eV": -0.07, "rates": {"100 °C": {"prefactor_THz": 150.0, "log10_of_the_rate_per_second": {"r²SCAN": 4.5, "HSE06": 1.9, "DD-PBE0": 2.0, "HISS": -1.9, "HSE06, relaxed": 2.4}, "range_in_decades": 6.4}, "250 °C": {"prefactor_THz": 110.0, "log10_of_the_rate_per_second": {"r²SCAN": 7.2, "HSE06": 5.3, "DD-PBE0": 5.4, "HISS": 2.6, "HSE06, relaxed": 5.7}, "range_in_decades": 4.6}, "400 °C": {"prefactor_THz": 100.0, "log10_of_the_rate_per_second": {"r²SCAN": 8.7, "HSE06": 7.2, "DD-PBE0": 7.3, "HISS": 5.1, "HSE06, relaxed": 7.5}, "range_in_decades": 3.5}}}, {"hop": "the vacancy moves", "saddles_on_the_way": 1, "film's_change": {"furthest_move": "O by 2.73 Å", "move_over_0.5_Å": "5 O", "bonds_broken": "3 In–O and 2 Ta–O", "bonds_made": "6 In–O and 1 Ta–O"}, "saddle": {"its_unstable_mode_moves_most": "O", "moving_O's_metals": "In at 2.08 Å (6 O), In at 2.09 Å (5 O), In at 2.21 Å (5 O)", "atoms_within_3.5_Å_of_the_moving_O_xyz": "O 0.00 0.00 0.00; In -0.47 -1.41 -1.45; In -0.96 0.25 1.84; In 1.18 1.85 -0.20; O 1.48 1.20 1.79; O -0.87 2.53 0.16; O 1.64 -1.32 -1.82; O -1.54 0.68 -2.33; O -2.37 -1.17 1.31; Ta -2.09 2.01 -1.18; In 2.15 -0.73 2.22; O -0.65 -3.23 -0.23; O 0.13 -0.68 3.38; O 2.65 1.48 -1.65", "imaginary_wavenumber_cm⁻¹": 96}, "end": {"metals_about_the_emptied_site": "InTa2"}, "end_over_the_start_eV": {"r²SCAN": 0.23, "HSE06": 0.44, "DD-PBE0": 0.42, "HISS": 0.68, "HSE06, relaxed": 0.42}, "barrier_eV": {"r²SCAN": 0.71, "HSE06": 0.86, "DD-PBE0": 0.85, "HISS": 1.02, "HSE06, relaxed": 0.85}, "barrier's_range_across_methods": {"eV": 0.3, "percent_of_their_mean": 35}, "zero-point_change_eV": -0.03, "rates": {"100 °C": {"prefactor_THz": 6.3, "log10_of_the_rate_per_second": {"r²SCAN": 3.1, "HSE06": 1.2, "DD-PBE0": 1.3, "HISS": -1.0, "HSE06, relaxed": 1.3}, "range_in_decades": 4.1}, "250 °C": {"prefactor_THz": 5.6, "log10_of_the_rate_per_second": {"r²SCAN": 5.9, "HSE06": 4.5, "DD-PBE0": 4.6, "HISS": 2.9, "HSE06, relaxed": 4.5}, "range_in_decades": 2.9}, "400 °C": {"prefactor_THz": 5.4, "log10_of_the_rate_per_second": {"r²SCAN": 7.4, "HSE06": 6.3, "DD-PBE0": 6.4, "HISS": 5.1, "HSE06, relaxed": 6.3}, "range_in_decades": 2.3}}}, {"hop": "the vacancy moves", "saddles_on_the_way": 1, "at_the_highest": "a rearrangement on the way", "film's_change": {"furthest_move": "O by 1.69 Å", "move_over_0.5_Å": "4 O and 2 In", "bonds_broken": "4 In–O", "bonds_made": "6 In–O"}, "saddle": {"its_unstable_mode_moves_most": "O", "moving_O's_metals": "In at 2.09 Å (5 O), In at 2.22 Å (5 O), In at 2.46 Å (7 O)", "atoms_within_3.5_Å_of_the_moving_O_xyz": "O 0.00 0.00 0.00; In 0.02 1.80 1.06; In -0.35 -1.97 -0.97; In 2.39 0.10 -0.58; O 2.13 -0.76 1.40; O 1.51 -1.56 -1.73; In -1.46 0.82 -2.22; In 0.36 -1.63 2.25; O -2.50 1.43 -0.48; O 1.96 2.30 -0.04; O -1.91 -1.17 -2.10; O 0.88 -3.01 0.77; O -0.68 2.70 -2.06", "imaginary_wavenumber_cm⁻¹": 130}, "end": {"metals_about_the_emptied_site": "In3"}, "end_over_the_start_eV": {"r²SCAN": 0.73, "HSE06": 1.0, "DD-PBE0": 0.98, "HISS": 1.31, "HSE06, relaxed": 1.0}, "barrier_eV": {"r²SCAN": 0.9, "HSE06": 1.19, "DD-PBE0": 1.17, "HISS": 1.52, "HSE06, relaxed": 1.18}, "barrier's_range_across_methods": {"eV": 0.62, "percent_of_their_mean": 52}, "zero-point_change_eV": -0.13, "rates": {"100 °C": {"prefactor_THz": 3000.0, "log10_of_the_rate_per_second": {"r²SCAN": 3.3, "HSE06": -0.6, "DD-PBE0": -0.3, "HISS": -5.1, "HSE06, relaxed": -0.5}, "range_in_decades": 8.4}, "250 °C": {"prefactor_THz": 1800.0, "log10_of_the_rate_per_second": {"r²SCAN": 6.6, "HSE06": 3.8, "DD-PBE0": 4.0, "HISS": 0.6, "HSE06, relaxed": 3.9}, "range_in_decades": 6.0}, "400 °C": {"prefactor_THz": 1500.0, "log10_of_the_rate_per_second": {"r²SCAN": 8.4, "HSE06": 6.3, "DD-PBE0": 6.4, "HISS": 3.8, "HSE06, relaxed": 6.3}, "range_in_decades": 4.7}}, "notes": ["Its prefactor is unusually large, as the modes are much softer at the saddle. The harmonic rate may be too high."]}]}, {"charge": "0", "start": {"vacant_O_site_in_the_perfect_film": {"its_metals_(and_how_many_O_each_has)": "In at 2.02 Å (5 O), In at 2.21 Å (6 O), In at 2.21 Å (5 O)", "Bader_charge_e": -1.25, "electron's_potential_energy_over_the_mean_at_O_eV": 0.79}, "trapped_electrons": {"of_the_highest_filled_level": "In with 4 O has 35% (and gains 0.85 e), In with 5 O has 5% (and gains 0.13 e)", "closest_of_those_metals": "In–In at 3.09 Å, against 3.20 in the perfect film"}}, "search": "13 relaxations at neighbouring places, 19 NEBs and 22 saddles", "ionising": "It can give electrons to the conduction band. In r²SCAN the lowest such way found has its top 0.98 eV over the start. That is only an upper bound, and has no rate, since the band lies well over its true edge at this k-point. That way is lower than any hop that was found at this charge, so in r²SCAN it would probably ionise first.", "hops": [{"hop": "the vacancy moves", "saddles_on_the_way": 5, "at_the_highest": "a rearrangement on the way", "film's_change": {"furthest_move": "O by 3.75 Å", "move_over_0.5_Å": "1 O and 1 In", "bonds_broken": "5 In–O", "bonds_made": "2 In–O"}, "saddle": {"its_unstable_mode_moves_most": "O", "moving_O's_metals": "In at 2.04 Å (4 O), In at 2.14 Å (5 O), Ta at 2.48 Å (7 O)", "atoms_within_3.5_Å_of_the_moving_O_xyz": "O 0.00 0.00 0.00; In 1.82 0.89 -0.23; In -1.35 1.62 -0.33; Ta -0.67 -0.29 2.37; O -0.49 -1.95 1.53; O -1.75 1.03 1.65; O 0.54 2.62 -0.84; O 1.22 0.26 2.54; O -2.64 0.35 -1.38; O 2.72 -1.30 0.48; In -2.46 -1.68 -1.00; In 1.39 -2.84 0.88", "imaginary_wavenumber_cm⁻¹": 90}, "end": {"trapped_electrons": {"of_the_highest_filled_level": "In with 5 O has 19% (and gains 0.58 e), In with 4 O has 13% (and gains 0.40 e), In with 5 O has 5% (and gains 0.16 e)", "closest_of_those_metals": "In–In at 3.05 Å, against 3.27 in the perfect film"}, "metals_about_the_emptied_site": "In3"}, "end_over_the_start_eV": {"r²SCAN": 0.98, "HSE06": 0.93, "DD-PBE0": 0.94, "HISS": 1.0, "HSE06, relaxed": 0.92}, "barrier_eV": {"r²SCAN": 2.14, "HSE06": 2.04, "DD-PBE0": 2.05, "HISS": 2.09, "HSE06, relaxed": 2.02}, "barrier's_range_across_methods": {"eV": 0.11, "percent_of_their_mean": 5}, "zero-point_change_eV": 0.03, "other_saddles_that_slow_it": [{"over_r²SCAN's_highest_eV": {"r²SCAN": 0.0, "HSE06": -0.08, "DD-PBE0": -0.08, "HISS": -0.21}, "imaginary_wavenumber_cm⁻¹": 59, "zero-point_change_eV": 0.06, "prefactor_THz": {"100 °C": 0.29, "250 °C": 0.37, "400 °C": 0.4}}], "rates": {"100 °C": {"prefactor_THz": 1.3, "log10_of_the_rate_per_second": {"r²SCAN": -17.5, "HSE06": -15.6, "DD-PBE0": -15.7, "HISS": -16.1, "HSE06, relaxed": -15.4}, "range_in_decades": 2.1}, "250 °C": {"prefactor_THz": 1.4, "log10_of_the_rate_per_second": {"r²SCAN": -9.1, "HSE06": -7.8, "DD-PBE0": -7.8, "HISS": -8.0, "HSE06, relaxed": -7.6}, "range_in_decades": 1.5}, "400 °C": {"prefactor_THz": 1.5, "log10_of_the_rate_per_second": {"r²SCAN": -4.5, "HSE06": -3.4, "DD-PBE0": -3.4, "HISS": -3.5, "HSE06, relaxed": -3.3}, "range_in_decades": 1.2}}, "notes": ["Its rates count the other saddle given too, while the barrier and the prefactor beside them are those of r²SCAN's highest alone. A height over it is from single points at both saddles, as the search left them, with spin tested only at a narrow gap. Relaxed HSE06 takes HSE06's."]}], "notes": ["The search went on past any minimum in which its electrons stayed on the same two metals, or in the same lone pair of a Sn, Sb or Ge, and counted that as its own site."]}], "note_on_the_runs": "A run of rough relaxations has up to four, with the time of all and the steps of the longest.", "run_times": ["rough r²SCAN relaxations of a search, in our DFT code, 14 runs (159 atoms): 147 to 2,044 s each on 4 vCPUs (AMD EPYC, Intel Xeon).", "rough r²SCAN bands, with their saddles and descents, in our DFT code, 51 runs (159 atoms): 295 to 5,730 s each on 4 vCPUs (AMD EPYC, Intel Xeon).", "r²SCAN saddle search and single point, in our DFT code, 6 runs (159 atoms): 474 to 971 s each on 8 vCPUs (AMD EPYC, Intel Xeon).", "single points in HSE06, DD-PBE0, HISS, with the search for lower states, in our DFT code, 8 runs (159 atoms): 44 to 63 s each on one H100.", "HSE06 saddle search and single point, in our DFT code, 4 runs (159 atoms): 33 to 45 s each on one H100.", "r²SCAN relaxation and single point, in our DFT code, 4 runs (159 atoms): 615 to 1,004 s each on 8 vCPUs (Intel Xeon).", "HSE06 relaxation and single point, in our DFT code, 4 runs (159 atoms): 24 to 30 s each on one H100.", "the whole cell's rough r²SCAN force constants, by finite differences, in our DFT code, 7 runs (159 atoms): 171 to 229 s each on one H100.", "single points in r²SCAN, HSE06, DD-PBE0, HISS, with the search for lower states, in our DFT code, 2 runs (159 atoms): 50 to 52 s each on one H100."]}